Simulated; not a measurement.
{"property": "nucleation of a metal on a surface: a small cluster, flat against heaped", "metal": "Mg", "atoms": 3, "substrate": "Ti(0001)", "series": ["Mg clusters on Ti(0001), by the number of atoms", "Clusters of 3 atoms on Ti(0001), by the metal", "Clusters of 3 Mg atoms, by the substrate"], "slab": "The slab was cut from the bulk crystal, and its lowest 32 atoms are held. Its cell has 64 atoms.", "method": "Plane-wave PAW DFT, with a dipole correction, a 3×3 k-mesh and 0.15 eV of Gaussian smearing, from which the energies are extrapolated to none. PBEsol (cutoff 420 eV) chose the structures. r²SCAN+rVV10 (450 eV) and RPBE (420 eV) relaxed those again wherever they give a value, with no wider search. Each of these has its own lattice constant, with r²SCAN+rVV10's c/a. In the DFT code each final energy had a search for lower electronic states with collinear spins, which doesn't try every magnetic order. There is no spin–orbit, zero-point or thermal term, and no vibrations were calculated. The free atom is in each method's lowest state, which needn't be the real atom's.", "search": "The learned potentials PET-MAD-S v1.6.0 and PET-OMat-S v1.0.0 (with D3) relaxed 200 random, grown and altered starts, and any that split or came within 4.3 Å of its periodic image was dropped. PBEsol at 420 eV on a 2×2 k-mesh shifted off Γ began to relax 13 of their low structures, and went on with 9, of which 3 had the full settings. A potential also chose some of the relaxations' steps, but every structure here ends on DFT's own forces (at most 0.06 eV/Å, or 0.08 in the other relaxed methods). The lone adatom was relaxed from a structure that another search had found.", "definitions": "A cluster is heaped if an atom sits on top of others, or stands over 1.2 Å above one and clearly further from the slab, so an upright one counts. Any other is called flat, and can be tilted, puckered or even three-dimensional. Either may be a saddle. One under which a bond of the slab has parted counts apart, as reacted. Reactions, alloying and defects weren't searched for. But for their difference, the energies are of the lower of flat and heaped, and a positive binding is a gain.", "known_errors": "This method missed our own marks against measurements. In r²SCAN+rVV10, dimers' binding on metals had a median error of 47% (0.09 eV; always guessing the measured median gives 34%), too strong in 6 of 14, with the right sign in 10 of 11 changes over 0.1 eV. Lone atoms' binding, nearly all on metals, had a median error of 26% (0.53 eV; always guessing the measured median gives 15%), too strong in 21 of 26, with the right sign in 48 of 62 changes over 0.1 eV. Whether the flat cluster of six is the lower gave the observed wetting in 50 of 59 pairs, and wrongly said 'wets' in 9 and 'does not wet' in 0, while guessing that metals alone are wetted gets 50. No nitride, silica or passivated face was among these. A search of twice the effort from another seed, on 25 random pairs of this sort, ended over 0.1 eV lower for 8 of 129 structures and as much higher for 1 (by at most 1.2 eV, or 11% of that one's binding against free atoms). It found 6 forms that the first hadn't, and missed 3. With a denser mesh (and a metal one layer thicker) or a wider sheet, the binding per atom of 12 clusters of four against free atoms moved by at most 0.09 eV (2%). Heaped less flat moved by at most 0.11 eV (10% of its mean size), but for one case whose new search missed the lowest heap, by 2.0 eV.", "doubts": ["Some of these results are doubtful; see the notes after them."], "energies_eV": {"binding per atom, against lone adatoms": {"PBEsol": 0.0, "r²SCAN+rVV10": -0.07, "RPBE": -0.01}, "binding of the last atom, against a lone adatom": {"PBEsol": 0.05, "RPBE": 0.02}, "energy per atom over the bulk metal": {"PBEsol": -0.46, "r²SCAN+rVV10": -0.26, "RPBE": -0.29}, "binding per atom, against free atoms": {"PBEsol": 2.17, "r²SCAN+rVV10": 2.07, "RPBE": 1.63}}, "agreement_on_the_sign": {"binding per atom, against lone adatoms": "too close to tell, as a value is within 0.04 eV of zero"}, "forms_not_found": {"heaped": "Of the heaped structures that PBEsol followed, 5 became flat."}, "structures_in_PBEsol": {"surface_cell_ang": [[11.6, 0.0], [5.8, 10.05]], "flat": {"shape": "planar", "raised_atoms": 0, "distances_between_neighbours_ang": [3.53, 3.54, 3.54], "each_atom's_nearest_in_the_slab_ang": ["Ti 2.69, Ti 2.90", "Ti 2.69, Ti 2.90", "Ti 2.69, Ti 2.90"], "heights_over_the_clean_slab's_highest_atom_but_H_ang": [2.27, 2.27, 2.27], "largest_move_of_a_slab_atom_but_H_ang": 0.28, "atoms'_Hirshfeld_moments_muB": [0.0, 0.0, 0.0], "moment_of_the_cell_muB": 13.0, "work_function_eV": 3.49, "binding_within_the_cluster_lifted_off_and_frozen_eV": 0.63, "binding_of_that_frozen_cluster_to_the_slab_eV": 5.89, "distance_to_its_periodic_image_ang": 8.7, "atoms_from_its_middle_ang": ["Mg -2.04 0.05 0.00", "Mg 0.97 -1.80 0.00", "Mg 1.07 1.74 0.00"], "nearest_slab_atoms_ang": ["Ti -2.92 -0.01 -2.55", "Ti 1.47 2.52 -2.54", "Ti 1.47 -2.54 -2.54", "Ti 0.01 0.00 -2.06", "Ti -1.43 -2.42 -2.14", "Ti -1.36 2.44 -2.14", "Ti 2.81 -0.05 -2.14"]}}, "lone_adatom": {"binding_against_the_free_atom_eV": {"PBEsol": 2.17, "r²SCAN+rVV10": 2.14, "RPBE": 1.64}, "in_PBEsol": {"each_atom's_nearest_in_the_slab_ang": ["Ti 2.55"], "heights_over_the_clean_slab's_highest_atom_but_H_ang": [2.2], "largest_move_of_a_slab_atom_but_H_ang": 0.35, "atoms'_Hirshfeld_moments_muB": [0.0], "moment_of_the_cell_muB": 15.0, "work_function_eV": 3.97}}, "free_atom's_unpaired_electrons": {"PBEsol": 0.0, "r²SCAN+rVV10": 0.0, "RPBE": 0.0}, "bulk_metal_cohesive_energy_eV": {"PBEsol": 1.72, "r²SCAN+rVV10": 1.82, "RPBE": 1.33}, "clean_slab_in_PBEsol": {"work_function_eV": 4.47}, "other_runs": "Those of the lone adatom, the clean slab and the other references are in this pair's record of two atoms, and each smaller cluster's in its own.", "notes_on_the_results": {"doubts": ["The program questioned the state or energy of the lone adatom in PBEsol (unconfirmed_state), the flat cluster of 2 in PBEsol (unconfirmed_state), the flat cluster in PBEsol (unconfirmed_state) and the clean slab in PBEsol (unconfirmed_state).", "The clean slab is magnetic in PBEsol, r²SCAN+rVV10 and RPBE, which may be an artefact, and the energies there include whatever of that magnetism the metal quenches."]}, "run_times": ["search for a cluster's structures on the learned potential PET-MAD-S v1.6.0 (67 atoms): 320 s on 8 vCPUs (Intel Xeon).", "search for a cluster's structures on the learned potential PET-OMat-S v1.0.0 (67 atoms): 196 s on 8 vCPUs (AMD EPYC).", "PBEsol points of a first look at a cluster (first steps chosen on PET-MAD-S v1.6.0, corrected to them), in the DFT code, 5 runs (67 atoms): 20 to 31 s each on one H100.", "PBEsol points of a first look at a cluster (first steps chosen on PET-OMat-S v1.0.0, corrected to them), in the DFT code, 8 runs (67 atoms): 18 to 33 s each on one H100.", "PBEsol points that relax a cluster (first steps chosen on PET-MAD-S v1.6.0, corrected to them), in the DFT code, 3 runs (67 atoms): 17 to 21 s each on one H100.", "PBEsol points that relax a cluster (first steps chosen on PET-OMat-S v1.0.0, corrected to them), in the DFT code, 4 runs (67 atoms): 25 to 47 s each on one H100.", "PBEsol points that relax a cluster, with the search for lower states (first steps chosen on PET-OMat-S v1.0.0, corrected to them), in the DFT code, 2 runs (67 atoms): 97 to 117 s each on one H100.", "PBEsol points that relax a cluster, with the search for lower states (first steps chosen on PET-MAD-S v1.6.0, corrected to them), in the DFT code (67 atoms): 104 s on one H100.", "PBEsol points that relax a cluster, with the search for lower states, in the DFT code (67 atoms): 105 s on one H100.", "r²SCAN+rVV10 points that relax a cluster, with the search for lower states (first steps chosen on PET-OMat-S v1.0.0, corrected to them), in the DFT code (67 atoms): 51 s on one H100.", "RPBE points that relax a cluster, with the search for lower states (first steps chosen on PET-OMat-S v1.0.0, corrected to them), in the DFT code (67 atoms): 29 s on one H100.", "PBEsol single points of a cluster lifted off its slab, with the search for lower states, in the DFT code (3 atoms): 16 s on one H100."]}